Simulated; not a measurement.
{"material": "Cmcm LaRh(010) on I-42d ZnGeAs₂(100)", "family": "metals on semiconductors and insulators", "design": {"substrate": "ZnGeAs2", "film": "LaRh", "fit": 1}, "method": "One abrupt interface between two stoichiometric slabs in vacuum, at 0 K, with the film strained to the substrate. Indices are on the axes of each space group's standard setting. Each crystal was relaxed beforehand in r²SCAN+rVV10 in VASP. The learned potential PET-MAD ranked its faces and endings, and with D3 chose the arrangement, and but for magnetic metals and some other magnets set the film's thinning and inner displacements and each slab's far face, which DFT holds as they are. r²SCAN+rVV10 in our DFT code (PAW, 480 eV, dipole correction) relaxed up to 6 Å on each side of the interface, and the same atoms of each slab alone, for up to three pairs of endings. The values are those of the pair with the highest work of separation less the cost of its two cuts, which is the potential's less what the bare slabs gain in DFT. Band edges are those of the unstrained bulk crystals in HSE06, plus any spin–orbit shift from r²SCAN in VASP, lined up by the atoms' potentials in each slab's middle, and followed to the interface along any field there.", "check_against_measurements": {"summary": "The barriers were compared with published measurements on 249 pairs, whatever face was measured and with a pair's two barriers related by its measured gap, and were 0.45 eV off for electrons and 0.53 for holes (root mean square), with the largest misses on wide gaps. Their differences between two substrates under one metal beat predicting none, though for electrons only narrowly without the gaps of over 5 eV, but those between two metals on one substrate didn't: they were 0.44 eV off against 0.38, though 70% of those measured at 0.2 eV or more had the right sign. The works were compared with those of 62 pairs, mostly from liquid drops on ceramics or glass and then raised by 28% (the median by which the solid metals' calculated surface energies exceed their liquids' measured surface tensions), and were 0.76 J/m² too high on average, most of all on nitrides, SiC and diamond, and their differences were worse than predicting none (1.04 against 0.54 J/m²). The dipole is unchecked. Where two metals' barriers were calculated to differ by 0.65 eV or more, the measured difference was typically a third of that, so a ranking of metals is the calculation's, and may not hold in real contacts. The 25 electron barriers that were calculated at 0.6 eV or less, with 1.5 eV or more for holes, were 0.5 eV too low on average. About a fifth of the library was added after this comparison: most of its magnets, ordered alloys and semimetals, every crystal of over 24 atoms, and those with Pr, Nd or a noble gas. Eleven electron barriers with those metals, seven of them Cr's, were then 0.77 eV off, or 0.43 without Cr on BN, which was 2.2 eV too low. Three more were stopped unfinished.", "properties": {"electron barrier": {"bar": "missed, with an error in a change of substrate of 0.63 eV, against a bar of 0.40 and 1.31 for predicting no change", "least_change_taken_as_resolved": "0.65 eV"}, "hole barrier": {"bar": "missed, with an error in a change of substrate of 0.80 eV, against a bar of 0.40 and 1.71 for predicting no change", "least_change_taken_as_resolved": "0.8 eV"}}, "failed": {"a barrier's change between two metals on one substrate": "an error of 0.44 eV, against a bar of 0.40 and 0.38 for predicting no change", "work of separation": "an error in a change of 1.04 J/m², against a bar of 0.45 and 0.54 for predicting no change"}}, "warnings": ["Nothing tests how far the two crystals would react in time, or whether this interface could be grown. Other faces, endings or oxygen contents can give very different values."], "caution": "Some of these results are doubtful; see the notes after them.", "substrate": {"formula": "ZnGeAs2", "space_group": "I-42d", "lattice_lengths_A": [5.655, 5.655, 11.166], "face": "(100)", "cells_in_the_ending": 1, "outer_planes_before_relaxing": "As₂, Zn₂Ge₂ at 1.4 Å, As₄ at 2.8 Å (the cut goes through a plane of As₄, and leaves it partly filled, with As₂)", "on_the_relaxed_bare_face": "each element's outermost atom lies at a depth of 0.0 Å for As, 1.5 Å for Ge and 1.6 Å for Zn", "hse06_gap_eV": 1.02, "r2scan_rvv10_gap_without_spin_orbit_coupling_eV": 0.65, "spin_orbit_coupling_included": true, "bare_ionisation_energy_eV": 5.01, "bare_electron_affinity_eV": 3.99}, "film": {"formula": "LaRh", "space_group": "Cmcm", "lattice_lengths_A": [3.966, 11.513, 4.098], "face": "(010)", "cells_in_the_ending": 1, "outer_planes_before_relaxing": "La, Rh at 0.6 Å, Rh at 2.6 Å", "on_the_relaxed_bare_face": "each element's outermost atom lies at a depth of 0.0 Å for La and 0.7 Å for Rh", "note": "The lattice lengths are the unstrained crystal's, and the bare levels the strained film's.", "bare_work_function_eV": 2.74}, "fit": "4 cells of LaRh(010) on 1 of ZnGeAs₂(100), with [10-1] along [010], in 63.1 Å² and 96 atoms; the film is strained by +0.3% and −3.2% in the plane and +2.5% along its normal", "values": {"electron_barrier_eV": 0.32, "hole_barrier_eV": 0.7, "work_of_separation_J_per_m2": 1.91, "shortest_distance_across_A": 2.46, "interface_dipole_eV": -1.57}, "standard_errors": {"electron_barrier_eV": 0.2, "hole_barrier_eV": 0.2, "interface_dipole_eV": 0.2}, "definitions": {"electron_barrier_eV": "The substrate's conduction edge less the Fermi level.", "hole_barrier_eV": "The Fermi level less the substrate's valence edge.", "work_of_separation_J_per_m2": "The energy to part the interface into two relaxed slabs, with the film still strained.", "shortest_distance_across_A": "The shortest distance between an atom of the substrate and one of the film.", "interface_dipole_eV": "How far joining raises the film's levels against the substrate's, from where a common vacuum level puts them.", "standard_errors": "Rough allowances for tied endings, a field in a slab, charge in r²SCAN's bands or a semimetal's gap on the k-mesh. They aren't statistical, and leave out the method's own error."}, "search": ["the learned potential PET-MAD, with D3's dispersion, relaxed 32 placings of 2 pairs of endings, and has a work of separation of 2.19 J/m² for this one", "ZnGeAs₂ ends, before relaxing and in one cell of its face, in As₂, Zn₂Ge₂ at 1.4 Å, As₄ at 2.8 Å (the cut goes through a plane of As₄, and leaves it partly filled, with As₂)", "LaRh ends, before relaxing and in one cell of its face, in La, Rh at 0.6 Å, Rh at 2.6 Å"], "other_endings": ["in the same DFT with ZnGeAs₂ ending in ZnGe, As₄ at 1.4 Å, Zn₂Ge₂ at 2.8 Å (the cut goes through a plane of Zn₂Ge₂, and leaves it partly filled, with ZnGe), which ranks 0.10 J/m² behind: electron barrier 0.61 eV, hole barrier 0.42 eV, dipole −1.42 eV and work of separation 1.90 J/m², with a bare ionisation energy of 4.58 eV for ZnGeAs₂ and Rh–Ge nearest across (its joined cell's furthest atom, of Zn, moved 0.62 Å)"], "bonding": "shortest distance across 2.46 Å (Rh–As, the film's atom first); contacts within 1.17 times their covalent radii and 0.7 Å of both atoms' shortest: Rh–As 3.2 per nm² at 2.46–2.47 Å, Rh–Ge 1.6 per nm² at 2.53 Å, Rh–Zn 3.2 per nm² at 2.53–2.86 Å, La–As 12.7 per nm² at 3.01–3.66 Å, La–Zn 3.2 per nm² at 3.14–3.16 Å, La–Ge 6.3 per nm² at 3.21–3.35 Å", "structure": {"cell_A": [[5.655, 0.0, 0.0], [0.0, 11.166, 0.0], [0.0, 0.0, 46.08]], "symbols": "As As Zn Zn Ge Ge As As As As Zn Zn Ge Ge As As As As Zn Zn Ge Ge As As As As Zn Zn Ge Ge As As As As Zn Zn Ge Ge As As As As Zn Zn Ge Ge As As As As Zn Zn Ge Ge As As As As Zn Zn Ge Ge As As La Rh Rh La La Rh Rh La La Rh Rh La La Rh Rh La La Rh Rh La La Rh Rh La La Rh Rh La La Rh Rh La", "substrate_atoms": 64, "positions_from_the_learned_potential_A": [[1.06, 0.61, 6.73], [4.94, 9.99, 6.83], [2.19, 6.41, 8.58], [0.35, 2.24, 8.38], [2.9, 10.94, 8.23], [0.47, 8.26, 8.3], [1.53, 9.77, 9.86], [4.32, 7.1, 9.57], [4.12, 1.42, 9.59], [1.39, 4.22, 9.51], [5.61, 0.06, 11.03], [2.9, 8.33, 11.12], [5.59, 5.57, 10.99], [2.81, 2.84, 11.03], [4.24, 4.19, 12.46], [1.42, 1.4, 12.46], [1.41, 6.98, 12.46], [4.24, 9.77, 12.46], [2.83, 5.58, 13.87], [5.66, 2.79, 13.87], [2.83, 0.0, 13.87], [0.0, 8.37, 13.87], [1.41, 9.77, 15.28], [4.24, 6.98, 15.29], [4.24, 1.4, 15.29], [1.41, 4.19, 15.29], [0.0, 0.0, 16.7], [2.83, 8.37, 16.7], [5.66, 5.58, 16.7], [2.83, 2.79, 16.7], [4.24, 4.19, 18.11], [1.42, 1.4, 18.11], [1.41, 6.98, 18.11], [4.24, 9.77, 18.12], [2.83, 5.58, 19.53], [0.0, 2.79, 19.53], [2.83, 0.0, 19.53], [0.0, 8.37, 19.53], [1.41, 9.77, 20.94], [4.24, 6.98, 20.94], [4.24, 1.4, 20.94], [1.41, 4.19, 20.95], [0.0, 0.0, 22.36], [2.83, 8.37, 22.36], [0.0, 5.58, 22.36], [2.83, 2.79, 22.36], [4.26, 4.17, 23.77], [1.39, 1.41, 23.77], [1.45, 6.96, 23.77], [4.24, 9.79, 23.78], [2.86, 5.55, 25.17], [5.58, 2.73, 25.22], [2.8, 0.03, 25.19], [0.07, 8.41, 25.14], [1.41, 9.84, 26.67], [4.28, 7.05, 26.5], [4.14, 1.37, 26.72], [1.47, 4.05, 26.52], [4.99, 10.58, 27.97], [3.25, 8.72, 27.94], [0.15, 5.64, 27.75], [2.38, 2.42, 28.16], [4.28, 4.25, 29.09], [1.57, 7.18, 29.09], [1.58, 7.18, 39.35], [4.41, 7.18, 38.76], [0.18, 8.57, 36.71], [3.0, 8.57, 36.16], [0.16, 8.72, 33.55], [3.17, 8.81, 32.93], [1.58, 7.19, 31.55], [4.39, 7.13, 30.4], [1.58, 1.6, 39.35], [4.41, 1.59, 38.76], [0.18, 2.98, 36.71], [3.0, 2.99, 36.16], [0.16, 2.9, 33.65], [2.82, 2.75, 32.97], [1.72, 1.62, 30.43], [4.58, 1.55, 30.32], [4.41, 4.39, 39.35], [1.58, 4.39, 38.76], [3.01, 5.77, 36.71], [0.17, 5.78, 36.16], [2.99, 5.79, 33.73], [0.15, 5.79, 33.32], [4.39, 4.39, 31.54], [1.55, 4.42, 30.52], [4.41, 9.97, 39.35], [1.58, 9.97, 38.76], [3.01, 0.19, 36.71], [0.17, 0.2, 36.16], [3.05, 0.19, 33.46], [0.27, 0.25, 32.7], [4.37, 9.89, 30.34], [1.57, 10.02, 30.21]], "relaxed_positions_A": [[1.06, 0.61, 6.73], [4.94, 9.99, 6.83], [2.19, 6.41, 8.58], [0.35, 2.24, 8.38], [2.9, 10.94, 8.23], [0.47, 8.26, 8.3], [1.53, 9.77, 9.86], [4.32, 7.1, 9.57], [4.12, 1.42, 9.59], [1.39, 4.22, 9.51], [5.61, 0.06, 11.03], [2.9, 8.33, 11.12], [5.59, 5.57, 10.99], [2.81, 2.84, 11.03], [4.24, 4.19, 12.46], [1.42, 1.4, 12.46], [1.41, 6.98, 12.46], [4.24, 9.77, 12.46], [2.83, 5.58, 13.87], [5.66, 2.79, 13.87], [2.83, 0.0, 13.87], [0.0, 8.37, 13.87], [1.41, 9.77, 15.28], [4.24, 6.98, 15.29], [4.24, 1.4, 15.29], [1.41, 4.19, 15.29], [0.0, 0.0, 16.7], [2.83, 8.37, 16.7], [5.66, 5.58, 16.7], [2.83, 2.79, 16.7], [4.24, 4.19, 18.11], [1.42, 1.4, 18.11], [1.41, 6.98, 18.11], [4.24, 9.77, 18.12], [2.83, 5.58, 19.53], [0.0, 2.79, 19.53], [2.83, 0.0, 19.53], [0.0, 8.37, 19.53], [1.41, 9.77, 20.94], [4.24, 6.98, 20.94], [4.24, 1.4, 20.94], [1.41, 4.19, 20.95], [0.0, 0.0, 22.36], [2.83, 8.37, 22.36], [0.0, 5.58, 22.36], [2.83, 2.79, 22.36], [4.26, 4.16, 23.76], [1.39, 1.4, 23.77], [1.44, 6.96, 23.76], [4.23, 9.79, 23.78], [2.86, 5.54, 25.17], [5.58, 2.73, 25.23], [2.79, 0.03, 25.2], [0.06, 8.4, 25.14], [1.39, 9.82, 26.66], [4.28, 7.03, 26.51], [4.13, 1.38, 26.73], [1.48, 4.05, 26.53], [4.97, 10.57, 27.94], [3.22, 8.7, 27.95], [0.16, 5.64, 27.76], [2.41, 2.46, 28.2], [4.28, 4.25, 29.08], [1.55, 7.2, 29.14], [1.57, 7.15, 39.53], [4.4, 7.15, 38.94], [0.16, 8.54, 36.88], [2.98, 8.54, 36.33], [0.18, 8.62, 33.71], [3.32, 8.93, 32.84], [1.72, 7.29, 31.61], [4.41, 7.12, 30.41], [1.57, 1.57, 39.53], [4.4, 1.57, 38.94], [0.16, 2.95, 36.88], [2.98, 2.96, 36.33], [0.18, 2.87, 33.75], [2.83, 2.81, 33.04], [1.75, 1.68, 30.51], [4.6, 1.55, 30.36], [4.39, 4.36, 39.53], [1.57, 4.36, 38.94], [2.99, 5.75, 36.88], [0.15, 5.75, 36.33], [3.01, 5.77, 33.83], [0.19, 5.77, 33.31], [4.42, 4.35, 31.53], [1.54, 4.46, 30.57], [4.39, 9.94, 39.53], [1.57, 9.94, 38.94], [2.99, 0.16, 36.88], [0.15, 0.17, 36.33], [2.93, 0.22, 33.61], [-0.0, 0.02, 32.72], [4.34, 9.9, 30.29], [1.54, 10.03, 30.25]], "largest_force_eV_per_A": 0.074}, "notes_on_the_results": {"known_limit": "Against measurements of liquid metals on crystals with a gap, this method's works of separation did worse than predicting no change. They are those of ideal, clean faces, and can be many times the measured ones, above all on diamond, SiC and nitrides. Our DFT code often warns that a k-mesh, which is shifted off Γ, lacks the crystal's symmetry. For 107 bulk crystals with that warning, the HSE06 gaps were within 0.1 eV of VASP's. Its effect on the slabs is untested. ", "warnings": ["ZnGeAs₂'s bare levels, and so the dipole, are those of its partly filled plane, and may be far from a real surface's. So may the line-up, where the crystals hardly bond.", "The Fermi level has reached r²SCAN's own conduction band, whose carriers hold it back, so the barriers are less sure. The edges are read just behind the relaxed atoms."]}, "run_times": ["structure search with the learned potential PET-MAD and D3 (96 atoms): 303 s on 16 vCPUs (AMD EPYC).", "r²SCAN+rVV10 potentials and edges of a bulk crystal in our DFT code (8 atoms): 7 s on 16 vCPUs (Intel Xeon).", "HSE06 band edges of a bulk crystal in our DFT code (8 atoms): 28 s on 16 vCPUs (Intel Xeon).", "r²SCAN+rVV10 relaxation of a slab in our DFT code, 4 runs (64 to 96 atoms): 146 to 877 s each on 16 vCPUs (Intel Xeon).", "r²SCAN+rVV10 single point of a slab in our DFT code, 4 runs (64 to 96 atoms): 191 to 708 s each on 16 vCPUs (Intel Xeon).", "r²SCAN+rVV10 relaxation of a slab in our DFT code (32 atoms): 188 s on 16 vCPUs (Intel Xeon).", "r²SCAN+rVV10 single point of a slab in our DFT code (32 atoms): 258 s on 16 vCPUs (Intel Xeon)."]}